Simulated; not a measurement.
{"series": "Pairs of Hf on a site of Y with a defect on a site of Y in bixbyite Y2O3, at the charge 0", "what_changes": "the partner", "about": "These values are gathered from the members' own records, and the series may have further members that aren't given here. A pair of members is compared in the methods that have both. The methods disagree on it if two put it in opposite orders, each by more than any stated margin, and it's otherwise too close to tell if one is within that margin. Signs are counted likewise. A percentage is null where the mean size is within the margin. Agreement between methods doesn't show that they're right.", "quantities": [{"quantity": "the relaxation volume, in Å³", "methods_and_checks": ["Plane-wave PAW DFT, from supercells' stresses, with each method on its own lattice. Against measurements, and as a share of their mean size, HSE06 missed the volumes of 12 dopants in Si, Ge, GaAs and diamond by 20% on average, the pressure shifts of 16 levels in Si, Ge, GaAs and InP by 19%, and the traceless dipoles of 6 defects in Si and diamond by 26%, with every clear sign right. Most of those levels' shifts are largely the band's own. No other host was checked, and so no oxide or nitride."], "members": [{"member": "Al on a site of Y", "HSE06": -13.3, "DD-r²SCAN": -14.0, "r²SCAN": -14.0}, {"member": "Ca on a site of Y", "HSE06": -5.7, "DD-r²SCAN": -6.1, "r²SCAN": -6.3, "HSEsol": -5.7}, {"member": "Ge on a site of Y", "HSE06": -3.7, "DD-r²SCAN": -4.1, "r²SCAN": -4.3}, {"member": "Si on a site of Y", "HSE06": -9.6, "DD-r²SCAN": -10.3, "r²SCAN": -10.3}], "agreement": {"margin": 0.7, "all methods": {"on_each_member's_sign": {"agree": 4, "disagree": 0}, "on_each_pair's_order": {"agree": 6, "disagree": 0}}, "DD-r²SCAN against HSE06": {"on_each_member's_sign": {"agree": 4, "disagree": 0}, "on_each_pair's_order": {"agree": 6, "disagree": 0}, "mean_difference": -0.55, "mean_absolute_difference_as_percent_of_the_mean_size": 6.8, "mean_absolute_difference_in_changes_between_members_as_percent_of_their_mean_size": 3.7}, "r²SCAN against HSE06": {"on_each_member's_sign": {"agree": 4, "disagree": 0}, "on_each_pair's_order": {"agree": 6, "disagree": 0}, "mean_difference": -0.65, "mean_absolute_difference_as_percent_of_the_mean_size": 8.0, "mean_absolute_difference_in_changes_between_members_as_percent_of_their_mean_size": 1.2}}}]}